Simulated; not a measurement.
{"series": "Paramagnetic defects on a site of Ti in anatase TiO₂, at the charge +1", "what_changes": "what is there (a small v is a vacancy)", "about": "These values are gathered from the members' own records, and the series may have further members that aren't given here. A pair of members is compared in the methods that have both. The methods disagree on it if two put it in opposite orders, each by more than any stated margin, and it's otherwise too close to tell if one is within that margin. Signs are counted likewise. A percentage is null where the mean size is within the margin. Agreement between methods doesn't show that they're right.", "quantities": [{"quantity": "the principal hyperfine coupling of ¹⁷O, for the shell and along the axis where it's largest in HSE06, in MHz", "methods_and_checks": ["These are calculated by DFT in VASP, in HSE06, a dielectric-dependent PBE0, r²SCAN and PBEsol, all at HSE06's static structure, with no spin–orbit coupling. Even in the hybrids, a small isotropic part can be off by tens of per cent or more for that reason, as each record's tests on radicals show. Each cell has one k-point. For the same spin density a coupling goes as 1/S. Against measured couplings, HSE06's median error in size was 7% for nuclei other than transition-metal guests' own, which passed our check, and 39% for those, which missed it: d³ and d⁵ ions were too small, and the d⁷ and d⁸ ions of Co, Ni and Cu too large."], "members": [{"member": "Al_Ti, S = 1", "note": "perhaps not the lowest state", "HSE06": -154.0, "DD-PBE0": -145.0, "r²SCAN": -169.0, "PBEsol": -111.0}, {"member": "Co_Ti, S = 1", "note": "perhaps not the lowest state. In PBEsol its spin has another shape than in HSE06, and is probably another state's.", "HSE06": -158.0, "DD-PBE0": -141.0, "r²SCAN": -142.0, "PBEsol": -70.2}, {"member": "Cr_Ti, S = 1/2", "note": "a core term was replaced from the other methods", "HSE06": 42.0, "DD-PBE0": 28.6, "r²SCAN": 32.3, "PBEsol": 14.7}, {"member": "Cu_Ti, S = 2", "note": "the PAW file's error in its metal's a is large; perhaps not the lowest state", "HSE06": -87.0, "DD-PBE0": -82.2, "r²SCAN": -96.5, "PBEsol": -64.8}, {"member": "Fe_Ti, S = 3/2", "note": "perhaps not the lowest state", "HSE06": -17.4, "DD-PBE0": -17.6, "r²SCAN": -18.6, "PBEsol": -16.8}, {"member": "Ge_Ti, S = 1/2", "HSE06": -311.0, "DD-PBE0": -290.0, "r²SCAN": -335.0, "PBEsol": -213.0}, {"member": "Mn_Ti, S = 2", "note": "another state is close; perhaps not the lowest state", "HSE06": -77.8, "DD-PBE0": -72.7, "r²SCAN": -84.6, "PBEsol": -54.4}, {"member": "Ni_Ti, S = 1/2", "note": "perhaps not the lowest state", "HSE06": -325.0, "DD-PBE0": -307.0, "r²SCAN": -360.0, "PBEsol": -233.0}, {"member": "Sn_Ti, S = 1/2", "HSE06": -307.0, "DD-PBE0": -286.0, "r²SCAN": -329.0, "PBEsol": -206.0}, {"member": "Y_Ti, S = 1", "note": "perhaps not the lowest state", "HSE06": -155.0, "DD-PBE0": -147.0, "r²SCAN": -173.0, "PBEsol": -117.0}], "agreement": {"margin": 1.0, "all methods": {"on_each_member's_sign": {"agree": 10, "disagree": 0}, "on_each_pair's_order": {"agree": 42, "disagree": 2, "too_close_to_tell": 1}}, "DD-PBE0 against HSE06": {"on_each_member's_sign": {"agree": 10, "disagree": 0}, "on_each_pair's_order": {"agree": 42, "disagree": 2, "too_close_to_tell": 1}, "mean_difference": 9.03, "mean_absolute_difference_as_percent_of_the_mean_size": 7.2, "mean_absolute_difference_in_changes_between_members_as_percent_of_their_mean_size": 8.3}, "r²SCAN against HSE06": {"on_each_member's_sign": {"agree": 10, "disagree": 0}, "on_each_pair's_order": {"agree": 42, "disagree": 2, "too_close_to_tell": 1}, "mean_difference": -12.5, "mean_absolute_difference_as_percent_of_the_mean_size": 9.6, "mean_absolute_difference_in_changes_between_members_as_percent_of_their_mean_size": 10.8}, "PBEsol against HSE06": {"on_each_member's_sign": {"agree": 10, "disagree": 0}, "on_each_pair's_order": {"agree": 42, "disagree": 2, "too_close_to_tell": 1}, "mean_difference": 47.9, "mean_absolute_difference_as_percent_of_the_mean_size": 32.6, "mean_absolute_difference_in_changes_between_members_as_percent_of_their_mean_size": 35.5}}}, {"quantity": "the principal hyperfine coupling of ⁴⁷Ti, for the shell and along the axis where it's largest in HSE06, in MHz", "methods_and_checks": ["These are calculated by DFT in VASP, in HSE06, a dielectric-dependent PBE0, r²SCAN and PBEsol, all at HSE06's static structure, with no spin–orbit coupling. Even in the hybrids, a small isotropic part can be off by tens of per cent or more for that reason, as each record's tests on radicals show. Each cell has one k-point. For the same spin density a coupling goes as 1/S. Against measured couplings, HSE06's median error in size was 7% for nuclei other than transition-metal guests' own, which passed our check, and 39% for those, which missed it: d³ and d⁵ ions were too small, and the d⁷ and d⁸ ions of Co, Ni and Cu too large."], "members": [{"member": "Al_Ti, S = 1", "note": "perhaps not the lowest state", "HSE06": 3.06, "DD-PBE0": 2.83, "r²SCAN": 4.31, "PBEsol": 2.42}, {"member": "Co_Ti, S = 1", "note": "perhaps not the lowest state. In PBEsol its spin has another shape than in HSE06, and is probably another state's.", "HSE06": -1.8, "DD-PBE0": -1.68, "r²SCAN": -1.61, "PBEsol": -0.96}, {"member": "Cr_Ti, S = 1/2", "note": "a core term was replaced from the other methods", "HSE06": -7.87, "DD-PBE0": -8.24, "r²SCAN": -9.37, "PBEsol": -9.2}, {"member": "Cu_Ti, S = 2", "note": "the PAW file's error in its metal's a is large; perhaps not the lowest state", "HSE06": 1.88, "DD-PBE0": 1.76, "r²SCAN": 2.59, "PBEsol": 1.61}, {"member": "Fe_Ti, S = 3/2", "note": "perhaps not the lowest state", "HSE06": -1.85, "DD-PBE0": -1.78, "r²SCAN": -1.89, "PBEsol": -1.72}, {"member": "Ge_Ti, S = 1/2", "HSE06": 3.02, "DD-PBE0": 2.76, "r²SCAN": 4.48, "PBEsol": 2.35}, {"member": "Mn_Ti, S = 2", "note": "another state is close; perhaps not the lowest state", "HSE06": -1.62, "DD-PBE0": -1.66, "r²SCAN": -1.81, "PBEsol": -1.71}, {"member": "Ni_Ti, S = 1/2", "note": "perhaps not the lowest state", "HSE06": 2.54, "DD-PBE0": 2.32, "r²SCAN": 3.37, "PBEsol": 1.98}, {"member": "Sn_Ti, S = 1/2", "HSE06": 3.06, "DD-PBE0": 2.8, "r²SCAN": 4.37, "PBEsol": 2.51}, {"member": "Y_Ti, S = 1", "note": "perhaps not the lowest state", "HSE06": 1.49, "DD-PBE0": 1.37, "r²SCAN": 2.14, "PBEsol": 1.25}], "agreement": {"margin": 1.0, "all methods": {"on_each_member's_sign": {"agree": 9, "disagree": 0, "too_close_to_tell": 1}, "on_each_pair's_order": {"agree": 30, "disagree": 0, "too_close_to_tell": 15}}, "DD-PBE0 against HSE06": {"on_each_member's_sign": {"agree": 10, "disagree": 0}, "on_each_pair's_order": {"agree": 32, "disagree": 0, "too_close_to_tell": 13}, "mean_difference": -0.143, "mean_absolute_difference_as_percent_of_the_mean_size": 6.4, "mean_absolute_difference_in_changes_between_members_as_percent_of_their_mean_size": 4.9}, "r²SCAN against HSE06": {"on_each_member's_sign": {"agree": 10, "disagree": 0}, "on_each_pair's_order": {"agree": 34, "disagree": 0, "too_close_to_tell": 11}, "mean_difference": 0.467, "mean_absolute_difference_as_percent_of_the_mean_size": 28.8, "mean_absolute_difference_in_changes_between_members_as_percent_of_their_mean_size": 26.9}, "PBEsol against HSE06": {"on_each_member's_sign": {"agree": 9, "disagree": 0, "too_close_to_tell": 1}, "on_each_pair's_order": {"agree": 30, "disagree": 0, "too_close_to_tell": 15}, "mean_difference": -0.338, "mean_absolute_difference_as_percent_of_the_mean_size": 18.9, "mean_absolute_difference_in_changes_between_members_as_percent_of_their_mean_size": 17.2}}}]}